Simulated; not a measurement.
{"series": "Solutes and the host's own atoms diffusing along the coincidence interface of Cu(001) with TiN(001)", "what_changes": "the moving element", "about": "These values are gathered from the members' own records, and the series may have further members that aren't given here. A pair of members is compared in the methods that have both. The methods disagree on it if two put it in opposite orders, each by more than any stated margin, and it's otherwise too close to tell if one is within that margin. Signs are counted likewise. A percentage is null where the mean size is within the margin. Agreement between methods doesn't show that they're right.", "quantities": [{"quantity": "activation energy in the easiest direction, in eV", "methods_and_checks": [{"for": ["C", "N", "O", "F", "Mg", "Al", "Si", "P", "S", "Cl", "Ti", "Ni", "Cu's own atoms", "Zn", "Zr", "Ru", "Pd", "Ag", "In", "Sn", "Ta", "Bi"], "about": "r²SCAN forms and saddles in the DFT code, from a learned potential's search, with the other methods as single points on those structures, scaled to their own lattices. They're at 0 K, with one defect in a small periodic cell. Each activation energy counts from the lowest state in its own cell, so an interface that binds the mover can have a higher one than the crystal and still carry more. H, B, C, N and O were made to travel only as interstitials. Guests weren't tried inside the liner or cap. This sort missed its lab check, of activation energies along wires' interfaces. Differences between liners or caps were off by 0.39 eV, or 128% of their measured size. Real liners and caps are often amorphous, and ours are crystals."}, {"for": ["Mn", "Co"], "about": "r²SCAN forms and saddles in the DFT code, from a learned potential's search, with the other methods as single points on those structures, scaled to their own lattices. They're at 0 K, with one defect in a small periodic cell. Each activation energy counts from the lowest state in its own cell, so an interface that binds the mover can have a higher one than the crystal and still carry more. H, B, C, N and O were made to travel only as interstitials. Guests weren't tried inside the liner or cap. This sort missed its lab check, of activation energies along wires' interfaces. Differences between liners or caps were off by 0.39 eV, or 128% of their measured size. Real liners and caps are often amorphous, and ours are crystals."}], "members": [{"member": "C", "r²SCAN": 1.35, "PBEsol": 1.19, "RPBE": 1.1}, {"member": "N", "r²SCAN": 1.49, "PBEsol": 1.43, "RPBE": 1.12}, {"member": "O", "r²SCAN": 1.18, "PBEsol": 1.06, "RPBE": 0.9}, {"member": "F", "note": "For F as an interstitial, at the interface: its lowest form also has Cu of the clean cell over 0.7 Å from any site, as when the guest pushes an atom aside or takes its place, or the other material flexes. Its routes don't pass that form, so its barriers assume equilibrium between the forms, and leaving it may take more.", "r²SCAN": 0.99, "PBEsol": 0.99, "RPBE": 0.86}, {"member": "Mg", "note": "For Mg as an interstitial, or on a site beside an interstitial Cu atom, at the interface: in this narrow cell it can travel through its periodic image, by a closed row of displaced atoms or by leaving a part of itself behind, which is no lone defect's route. Such forms, and the hops whose proposed paths do so, were set aside. ", "r²SCAN": 1.31, "PBEsol": 1.28, "RPBE": 1.15}, {"member": "Al", "r²SCAN": 1.29, "PBEsol": 1.37, "RPBE": 1.17}, {"member": "Si", "r²SCAN": 1.08, "PBEsol": 1.05, "RPBE": 0.97}, {"member": "P", "r²SCAN": 1.28, "PBEsol": 1.23, "RPBE": 1.05}, {"member": "S", "r²SCAN": 0.91, "PBEsol": 1.17, "RPBE": 0.78}, {"member": "Cl", "r²SCAN": 0.82, "PBEsol": 1.0, "RPBE": 0.64}, {"member": "Ti", "note": "For Ti in place of Cu, with one Cu vacancy, at the interface: in this narrow cell it can travel through its periodic image, by a closed row of displaced atoms or by leaving a part of itself behind, which is no lone defect's route. Such forms, and the hops whose proposed paths do so, were set aside. ", "r²SCAN": 1.28, "PBEsol": 1.31, "RPBE": 1.26}, {"member": "Mn", "r²SCAN": 1.29, "PBEsol": 1.31, "RPBE": 1.2}, {"member": "Co", "note": "For Co in place of Cu, with one Cu vacancy, at the interface: its highest hop along [110] moves 5 atoms at once, by 9.0 Å in all, in a cell only 9.1 Å wide, so its barrier may depend on that width. For Co as an interstitial, or on a site beside an interstitial Cu atom, at the interface: in this narrow cell it can travel through its periodic image, by a closed row of displaced atoms or by leaving a part of itself behind, which is no lone defect's route. Such forms, and the hops whose proposed paths do so, were set aside. ", "r²SCAN": 1.27, "PBEsol": 1.57, "RPBE": 1.41}, {"member": "Ni", "r²SCAN": 1.19, "PBEsol": 1.24, "RPBE": 1.16}, {"member": "Cu's own atoms", "r²SCAN": 0.72, "PBEsol": 0.71, "RPBE": 0.71}, {"member": "Zn", "r²SCAN": 0.98, "PBEsol": 1.0, "RPBE": 0.85}, {"member": "Zr", "note": "For Zr as an interstitial, or on a site beside an interstitial Cu atom, at the interface: in this narrow cell it can travel through its periodic image, by a closed row of displaced atoms or by leaving a part of itself behind, which is no lone defect's route. Such forms, and the hops whose proposed paths do so, were set aside. ", "r²SCAN": 1.24, "PBEsol": 1.3, "RPBE": 1.36}, {"member": "Ru", "note": "For Ru in place of Cu, with one Cu vacancy, at the interface: its highest hop along [110] moves 4 atoms at once, by 6.9 Å in all, in a cell only 9.1 Å wide, so its barrier may depend on that width. ", "r²SCAN": 1.49, "PBEsol": 1.5, "RPBE": 1.48}, {"member": "Pd", "r²SCAN": 1.18, "PBEsol": 1.31, "RPBE": 1.01}, {"member": "Ag", "note": "For Ag in place of Cu, with one Cu vacancy, at the interface: its highest hop along [110] moves 5 atoms at once, by 7.7 Å in all, in a cell only 9.1 Å wide, so its barrier may depend on that width. For Ag as an interstitial, or on a site beside an interstitial Cu atom, at the interface: in this narrow cell it can travel through its periodic image, by a closed row of displaced atoms or by leaving a part of itself behind, which is no lone defect's route. Such forms, and the hops whose proposed paths do so, were set aside. ", "r²SCAN": 1.2, "PBEsol": 1.27, "RPBE": 1.04}, {"member": "In", "r²SCAN": 1.43, "PBEsol": 1.53, "RPBE": 1.2}, {"member": "Sn", "note": "For Sn as an interstitial, or on a site beside an interstitial Cu atom, at the interface: in this narrow cell it can travel through its periodic image, by a closed row of displaced atoms or by leaving a part of itself behind, which is no lone defect's route. Such forms, and the hops whose proposed paths do so, were set aside. ", "r²SCAN": 1.31, "PBEsol": 1.31, "RPBE": 1.1}, {"member": "Ta", "note": "For Ta in place of Cu, with one Cu vacancy, at the interface: its highest hop along [110] moves 4 atoms at once, by 7.6 Å in all, in a cell only 9.1 Å wide, so its barrier may depend on that width. ", "r²SCAN": 1.55, "PBEsol": 1.49, "RPBE": 1.49}, {"member": "Bi", "r²SCAN": 0.95, "PBEsol": 1.01, "RPBE": 0.9}], "agreement": {"margin": 0.05, "PBEsol against r²SCAN": {"on_each_member's_sign": {"agree": 24, "disagree": 0}, "on_each_pair's_order": {"agree": 190, "disagree": 16, "too_close_to_tell": 70}, "mean_difference": 0.0354, "mean_absolute_difference_as_percent_of_the_mean_size": 6.6, "mean_absolute_difference_in_changes_between_members_as_percent_of_their_mean_size": 48.4}, "RPBE against r²SCAN": {"on_each_member's_sign": {"agree": 24, "disagree": 0}, "on_each_pair's_order": {"agree": 195, "disagree": 20, "too_close_to_tell": 61}, "mean_difference": -0.12, "mean_absolute_difference_as_percent_of_the_mean_size": 11.8, "mean_absolute_difference_in_changes_between_members_as_percent_of_their_mean_size": 55.3}}}, {"quantity": "segregation energy of the lowest state, in eV (negative where it's bound)", "methods_and_checks": [{"for": ["C", "N", "O", "F", "Mg", "Al", "Si", "P", "S", "Cl", "Ti", "Ni", "Zn", "Zr", "Ru", "Pd", "Ag", "In", "Sn", "Ta", "Bi"], "about": "r²SCAN forms and saddles in the DFT code, from a learned potential's search, with the other methods as single points on those structures, scaled to their own lattices. They're at 0 K, with one defect in a small periodic cell. Each activation energy counts from the lowest state in its own cell, so an interface that binds the mover can have a higher one than the crystal and still carry more. H, B, C, N and O were made to travel only as interstitials. Guests weren't tried inside the liner or cap. This sort missed its lab check, of activation energies along wires' interfaces. Differences between liners or caps were off by 0.39 eV, or 128% of their measured size. Real liners and caps are often amorphous, and ours are crystals."}, {"for": ["Mn", "Co"], "about": "r²SCAN forms and saddles in the DFT code, from a learned potential's search, with the other methods as single points on those structures, scaled to their own lattices. They're at 0 K, with one defect in a small periodic cell. Each activation energy counts from the lowest state in its own cell, so an interface that binds the mover can have a higher one than the crystal and still carry more. H, B, C, N and O were made to travel only as interstitials. Guests weren't tried inside the liner or cap. This sort missed its lab check, of activation energies along wires' interfaces. Differences between liners or caps were off by 0.39 eV, or 128% of their measured size. Real liners and caps are often amorphous, and ours are crystals."}], "members": [{"member": "C", "r²SCAN": -1.44, "PBEsol": -1.27, "RPBE": -1.12}, {"member": "N", "r²SCAN": -1.88, "PBEsol": -1.58, "RPBE": -1.55}, {"member": "O", "r²SCAN": -2.2, "PBEsol": -2.0, "RPBE": -1.97}, {"member": "F", "note": "For F as an interstitial, at the interface: its lowest form also has Cu of the clean cell over 0.7 Å from any site, as when the guest pushes an atom aside or takes its place, or the other material flexes. Its routes don't pass that form, so its barriers assume equilibrium between the forms, and leaving it may take more.", "r²SCAN": -2.36, "PBEsol": -2.24, "RPBE": -2.04}, {"member": "Mg", "note": "For Mg as an interstitial, or on a site beside an interstitial Cu atom, at the interface: in this narrow cell it can travel through its periodic image, by a closed row of displaced atoms or by leaving a part of itself behind, which is no lone defect's route. Such forms, and the hops whose proposed paths do so, were set aside. ", "r²SCAN": -0.71, "PBEsol": -0.71, "RPBE": -0.63}, {"member": "Al", "r²SCAN": -0.21, "PBEsol": -0.22, "RPBE": -0.19}, {"member": "Si", "r²SCAN": -0.34, "PBEsol": -0.28, "RPBE": -0.34}, {"member": "P", "r²SCAN": -1.02, "PBEsol": -0.9, "RPBE": -0.89}, {"member": "S", "r²SCAN": -1.5, "PBEsol": -1.33, "RPBE": -1.29}, {"member": "Cl", "r²SCAN": -1.94, "PBEsol": -1.76, "RPBE": -1.72}, {"member": "Ti", "note": "For Ti in place of Cu, with one Cu vacancy, at the interface: in this narrow cell it can travel through its periodic image, by a closed row of displaced atoms or by leaving a part of itself behind, which is no lone defect's route. Such forms, and the hops whose proposed paths do so, were set aside. ", "r²SCAN": -1.18, "PBEsol": -1.12, "RPBE": -1.17}, {"member": "Mn", "r²SCAN": -0.49, "PBEsol": -0.53, "RPBE": -0.5}, {"member": "Co", "note": "For Co in place of Cu, with one Cu vacancy, at the interface: its highest hop along [110] moves 5 atoms at once, by 9.0 Å in all, in a cell only 9.1 Å wide, so its barrier may depend on that width. For Co as an interstitial, or on a site beside an interstitial Cu atom, at the interface: in this narrow cell it can travel through its periodic image, by a closed row of displaced atoms or by leaving a part of itself behind, which is no lone defect's route. Such forms, and the hops whose proposed paths do so, were set aside. ", "r²SCAN": -0.39, "PBEsol": -0.58, "RPBE": -0.51}, {"member": "Ni", "r²SCAN": -0.37, "PBEsol": -0.35, "RPBE": -0.34}, {"member": "Zn", "r²SCAN": -0.13, "PBEsol": -0.13, "RPBE": -0.13}, {"member": "Zr", "note": "For Zr as an interstitial, or on a site beside an interstitial Cu atom, at the interface: in this narrow cell it can travel through its periodic image, by a closed row of displaced atoms or by leaving a part of itself behind, which is no lone defect's route. Such forms, and the hops whose proposed paths do so, were set aside. ", "r²SCAN": -1.47, "PBEsol": -1.43, "RPBE": -1.47}, {"member": "Ru", "note": "For Ru in place of Cu, with one Cu vacancy, at the interface: its highest hop along [110] moves 4 atoms at once, by 6.9 Å in all, in a cell only 9.1 Å wide, so its barrier may depend on that width. ", "r²SCAN": -0.99, "PBEsol": -0.94, "RPBE": -0.89}, {"member": "Pd", "r²SCAN": -0.39, "PBEsol": -0.39, "RPBE": -0.31}, {"member": "Ag", "note": "For Ag in place of Cu, with one Cu vacancy, at the interface: its highest hop along [110] moves 5 atoms at once, by 7.7 Å in all, in a cell only 9.1 Å wide, so its barrier may depend on that width. For Ag as an interstitial, or on a site beside an interstitial Cu atom, at the interface: in this narrow cell it can travel through its periodic image, by a closed row of displaced atoms or by leaving a part of itself behind, which is no lone defect's route. Such forms, and the hops whose proposed paths do so, were set aside. ", "RPBE": -0.54}, {"member": "In", "r²SCAN": -0.84, "PBEsol": -0.85, "RPBE": -0.76}, {"member": "Sn", "note": "For Sn as an interstitial, or on a site beside an interstitial Cu atom, at the interface: in this narrow cell it can travel through its periodic image, by a closed row of displaced atoms or by leaving a part of itself behind, which is no lone defect's route. Such forms, and the hops whose proposed paths do so, were set aside. ", "PBEsol": -0.81, "RPBE": -0.72}, {"member": "Ta", "note": "For Ta in place of Cu, with one Cu vacancy, at the interface: its highest hop along [110] moves 4 atoms at once, by 7.6 Å in all, in a cell only 9.1 Å wide, so its barrier may depend on that width. ", "r²SCAN": -1.45, "PBEsol": -1.38, "RPBE": -1.42}, {"member": "Bi", "r²SCAN": -1.3, "PBEsol": -1.32, "RPBE": -1.25}]}, {"quantity": "activation energy in the easiest direction less the perfect crystal's, in eV", "methods_and_checks": [{"for": ["C", "N", "O", "F", "Mg", "Al", "Si", "P", "S", "Cl", "Ti", "Ni", "Cu's own atoms", "Zn", "Zr", "Ru", "Pd", "Ag", "In", "Sn", "Ta", "Bi"], "about": "r²SCAN forms and saddles in the DFT code, from a learned potential's search, with the other methods as single points on those structures, scaled to their own lattices. They're at 0 K, with one defect in a small periodic cell. Each activation energy counts from the lowest state in its own cell, so an interface that binds the mover can have a higher one than the crystal and still carry more. H, B, C, N and O were made to travel only as interstitials. Guests weren't tried inside the liner or cap. This sort missed its lab check, of activation energies along wires' interfaces. Differences between liners or caps were off by 0.39 eV, or 128% of their measured size. Real liners and caps are often amorphous, and ours are crystals."}, {"for": ["Mn", "Co"], "about": "r²SCAN forms and saddles in the DFT code, from a learned potential's search, with the other methods as single points on those structures, scaled to their own lattices. They're at 0 K, with one defect in a small periodic cell. Each activation energy counts from the lowest state in its own cell, so an interface that binds the mover can have a higher one than the crystal and still carry more. H, B, C, N and O were made to travel only as interstitials. Guests weren't tried inside the liner or cap. This sort missed its lab check, of activation energies along wires' interfaces. Differences between liners or caps were off by 0.39 eV, or 128% of their measured size. Real liners and caps are often amorphous, and ours are crystals."}], "members": [{"member": "C", "r²SCAN": 0.19, "PBEsol": 0.0, "RPBE": 0.04}, {"member": "N", "r²SCAN": 0.41, "PBEsol": 0.35, "RPBE": 0.26}, {"member": "O", "r²SCAN": 0.58, "PBEsol": 0.49, "RPBE": 0.44}, {"member": "F", "note": "For F as an interstitial, at the interface: its lowest form also has Cu of the clean cell over 0.7 Å from any site, as when the guest pushes an atom aside or takes its place, or the other material flexes. Its routes don't pass that form, so its barriers assume equilibrium between the forms, and leaving it may take more.", "r²SCAN": -0.12, "PBEsol": -0.22, "RPBE": -0.17}, {"member": "Mg", "note": "For Mg as an interstitial, or on a site beside an interstitial Cu atom, at the interface: in this narrow cell it can travel through its periodic image, by a closed row of displaced atoms or by leaving a part of itself behind, which is no lone defect's route. Such forms, and the hops whose proposed paths do so, were set aside. ", "RPBE": -0.4}, {"member": "Al"}, {"member": "Si", "r²SCAN": -0.74, "PBEsol": -0.82}, {"member": "P", "r²SCAN": -0.22, "PBEsol": -0.41, "RPBE": -0.24}, {"member": "S", "r²SCAN": -0.56, "PBEsol": -0.44, "RPBE": -0.5}, {"member": "Cl"}, {"member": "Ti", "note": "For Ti in place of Cu, with one Cu vacancy, at the interface: in this narrow cell it can travel through its periodic image, by a closed row of displaced atoms or by leaving a part of itself behind, which is no lone defect's route. Such forms, and the hops whose proposed paths do so, were set aside. ", "PBEsol": -0.67, "RPBE": -0.36}, {"member": "Mn", "PBEsol": -0.72, "RPBE": -0.44}, {"member": "Co", "note": "For Co in place of Cu, with one Cu vacancy, at the interface: its highest hop along [110] moves 5 atoms at once, by 9.0 Å in all, in a cell only 9.1 Å wide, so its barrier may depend on that width. For Co as an interstitial, or on a site beside an interstitial Cu atom, at the interface: in this narrow cell it can travel through its periodic image, by a closed row of displaced atoms or by leaving a part of itself behind, which is no lone defect's route. Such forms, and the hops whose proposed paths do so, were set aside. ", "r²SCAN": -0.72, "PBEsol": -0.79, "RPBE": -0.43}, {"member": "Ni", "r²SCAN": -1.09, "PBEsol": -1.14, "RPBE": -0.82}, {"member": "Cu's own atoms", "r²SCAN": -1.24, "PBEsol": -1.36, "RPBE": -0.99}, {"member": "Zn", "r²SCAN": -0.93, "PBEsol": -1.01, "RPBE": -0.79}, {"member": "Zr", "note": "For Zr as an interstitial, or on a site beside an interstitial Cu atom, at the interface: in this narrow cell it can travel through its periodic image, by a closed row of displaced atoms or by leaving a part of itself behind, which is no lone defect's route. Such forms, and the hops whose proposed paths do so, were set aside. ", "r²SCAN": -0.32, "PBEsol": -0.37, "RPBE": -0.03}, {"member": "Ru", "note": "For Ru in place of Cu, with one Cu vacancy, at the interface: its highest hop along [110] moves 4 atoms at once, by 6.9 Å in all, in a cell only 9.1 Å wide, so its barrier may depend on that width. ", "r²SCAN": -0.91, "PBEsol": -1.06, "RPBE": -0.73}, {"member": "Pd", "r²SCAN": -0.89, "PBEsol": -0.89, "RPBE": -0.82}, {"member": "Ag", "note": "For Ag in place of Cu, with one Cu vacancy, at the interface: its highest hop along [110] moves 5 atoms at once, by 7.7 Å in all, in a cell only 9.1 Å wide, so its barrier may depend on that width. For Ag as an interstitial, or on a site beside an interstitial Cu atom, at the interface: in this narrow cell it can travel through its periodic image, by a closed row of displaced atoms or by leaving a part of itself behind, which is no lone defect's route. Such forms, and the hops whose proposed paths do so, were set aside. ", "PBEsol": -0.65, "RPBE": -0.52}, {"member": "In", "r²SCAN": -0.26, "PBEsol": -0.27, "RPBE": -0.27}, {"member": "Sn", "note": "For Sn as an interstitial, or on a site beside an interstitial Cu atom, at the interface: in this narrow cell it can travel through its periodic image, by a closed row of displaced atoms or by leaving a part of itself behind, which is no lone defect's route. Such forms, and the hops whose proposed paths do so, were set aside. ", "r²SCAN": -0.37, "PBEsol": -0.46, "RPBE": -0.35}, {"member": "Ta", "note": "For Ta in place of Cu, with one Cu vacancy, at the interface: its highest hop along [110] moves 4 atoms at once, by 7.6 Å in all, in a cell only 9.1 Å wide, so its barrier may depend on that width. ", "r²SCAN": -0.34, "PBEsol": -0.48, "RPBE": -0.27}, {"member": "Bi", "r²SCAN": -0.51, "PBEsol": -0.56, "RPBE": -0.37}]}, {"quantity": "activation energy of that mover's dilute flux in the easiest direction less the perfect crystal's, in eV (with the segregation energy counted)", "methods_and_checks": [{"for": ["C", "N", "O", "F", "Mg", "Al", "Si", "P", "S", "Cl", "Ti", "Ni", "Zn", "Zr", "Ru", "Pd", "Ag", "In", "Sn", "Ta", "Bi"], "about": "r²SCAN forms and saddles in the DFT code, from a learned potential's search, with the other methods as single points on those structures, scaled to their own lattices. They're at 0 K, with one defect in a small periodic cell. Each activation energy counts from the lowest state in its own cell, so an interface that binds the mover can have a higher one than the crystal and still carry more. H, B, C, N and O were made to travel only as interstitials. Guests weren't tried inside the liner or cap. This sort missed its lab check, of activation energies along wires' interfaces. Differences between liners or caps were off by 0.39 eV, or 128% of their measured size. Real liners and caps are often amorphous, and ours are crystals."}, {"for": ["Mn", "Co"], "about": "r²SCAN forms and saddles in the DFT code, from a learned potential's search, with the other methods as single points on those structures, scaled to their own lattices. They're at 0 K, with one defect in a small periodic cell. Each activation energy counts from the lowest state in its own cell, so an interface that binds the mover can have a higher one than the crystal and still carry more. H, B, C, N and O were made to travel only as interstitials. Guests weren't tried inside the liner or cap. This sort missed its lab check, of activation energies along wires' interfaces. Differences between liners or caps were off by 0.39 eV, or 128% of their measured size. Real liners and caps are often amorphous, and ours are crystals."}], "members": [{"member": "C", "r²SCAN": -1.25, "PBEsol": -1.27, "RPBE": -1.08}, {"member": "N", "r²SCAN": -1.46, "PBEsol": -1.23, "RPBE": -1.29}, {"member": "O", "r²SCAN": -1.62, "PBEsol": -1.51, "RPBE": -1.53}, {"member": "F", "note": "For F as an interstitial, at the interface: its lowest form also has Cu of the clean cell over 0.7 Å from any site, as when the guest pushes an atom aside or takes its place, or the other material flexes. Its routes don't pass that form, so its barriers assume equilibrium between the forms, and leaving it may take more.", "r²SCAN": -2.47, "PBEsol": -2.45, "RPBE": -2.22}, {"member": "Mg", "note": "For Mg as an interstitial, or on a site beside an interstitial Cu atom, at the interface: in this narrow cell it can travel through its periodic image, by a closed row of displaced atoms or by leaving a part of itself behind, which is no lone defect's route. Such forms, and the hops whose proposed paths do so, were set aside. ", "r²SCAN": -1.18, "PBEsol": -1.31, "RPBE": -1.03}, {"member": "Al"}, {"member": "Si", "r²SCAN": -1.08, "PBEsol": -1.09, "RPBE": -0.93}, {"member": "P", "r²SCAN": -1.24, "PBEsol": -1.31, "RPBE": -1.13}, {"member": "S", "r²SCAN": -2.06, "PBEsol": -1.77, "RPBE": -1.79}, {"member": "Cl", "r²SCAN": -2.56, "PBEsol": -2.36, "RPBE": -2.33}, {"member": "Ti", "note": "For Ti in place of Cu, with one Cu vacancy, at the interface: in this narrow cell it can travel through its periodic image, by a closed row of displaced atoms or by leaving a part of itself behind, which is no lone defect's route. Such forms, and the hops whose proposed paths do so, were set aside. ", "r²SCAN": -1.76, "PBEsol": -1.79, "RPBE": -1.53}, {"member": "Mn", "r²SCAN": -1.08, "PBEsol": -1.25, "RPBE": -0.94}, {"member": "Co", "note": "For Co in place of Cu, with one Cu vacancy, at the interface: its highest hop along [110] moves 5 atoms at once, by 9.0 Å in all, in a cell only 9.1 Å wide, so its barrier may depend on that width. For Co as an interstitial, or on a site beside an interstitial Cu atom, at the interface: in this narrow cell it can travel through its periodic image, by a closed row of displaced atoms or by leaving a part of itself behind, which is no lone defect's route. Such forms, and the hops whose proposed paths do so, were set aside. ", "r²SCAN": -1.11, "PBEsol": -1.38, "RPBE": -0.94}, {"member": "Ni", "r²SCAN": -1.46, "PBEsol": -1.49, "RPBE": -1.16}, {"member": "Zn", "r²SCAN": -1.07, "PBEsol": -1.14, "RPBE": -0.93}, {"member": "Zr", "note": "For Zr as an interstitial, or on a site beside an interstitial Cu atom, at the interface: in this narrow cell it can travel through its periodic image, by a closed row of displaced atoms or by leaving a part of itself behind, which is no lone defect's route. Such forms, and the hops whose proposed paths do so, were set aside. ", "r²SCAN": -1.78, "PBEsol": -1.8, "RPBE": -1.5}, {"member": "Ru", "note": "For Ru in place of Cu, with one Cu vacancy, at the interface: its highest hop along [110] moves 4 atoms at once, by 6.9 Å in all, in a cell only 9.1 Å wide, so its barrier may depend on that width. ", "r²SCAN": -1.89, "PBEsol": -2.0, "RPBE": -1.61}, {"member": "Pd", "r²SCAN": -1.28, "PBEsol": -1.28, "RPBE": -1.12}, {"member": "Ag", "note": "For Ag in place of Cu, with one Cu vacancy, at the interface: its highest hop along [110] moves 5 atoms at once, by 7.7 Å in all, in a cell only 9.1 Å wide, so its barrier may depend on that width. For Ag as an interstitial, or on a site beside an interstitial Cu atom, at the interface: in this narrow cell it can travel through its periodic image, by a closed row of displaced atoms or by leaving a part of itself behind, which is no lone defect's route. Such forms, and the hops whose proposed paths do so, were set aside. ", "r²SCAN": -1.19, "PBEsol": -1.24, "RPBE": -1.06}, {"member": "In", "r²SCAN": -1.11, "PBEsol": -1.12, "RPBE": -1.03}, {"member": "Sn", "note": "For Sn as an interstitial, or on a site beside an interstitial Cu atom, at the interface: in this narrow cell it can travel through its periodic image, by a closed row of displaced atoms or by leaving a part of itself behind, which is no lone defect's route. Such forms, and the hops whose proposed paths do so, were set aside. ", "r²SCAN": -1.17, "PBEsol": -1.27, "RPBE": -1.07}, {"member": "Ta", "note": "For Ta in place of Cu, with one Cu vacancy, at the interface: its highest hop along [110] moves 4 atoms at once, by 7.6 Å in all, in a cell only 9.1 Å wide, so its barrier may depend on that width. ", "r²SCAN": -1.79, "PBEsol": -1.86, "RPBE": -1.69}, {"member": "Bi", "r²SCAN": -1.8, "PBEsol": -1.88, "RPBE": -1.62}]}]}